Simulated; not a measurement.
{"series": "Adsorption of OHx on hydroxylated bixbyite In₂O₃(111), with 3.4 bridging OH per nm²", "what_changes": "the number of H", "about": "These values are gathered from the members' own records, and the series may have further members that aren't given here. A pair of members is compared in the methods that have both. The methods disagree on it if two put it in opposite orders, each by more than any stated margin, and it's otherwise too close to tell if one is within that margin. Signs are counted likewise. A percentage is null where the mean size is within the margin. Agreement between methods doesn't show that they're right.", "quantities": [{"quantity": "adsorption energy, in eV", "methods_and_checks": ["Plane-wave PAW DFT, with one adsorbate in a periodic slab's cell. A learned potential proposed the poses, r²SCAN+rVV10 relaxed the best, and the other functionals took its lowest structure, which they relaxed again on metals and left as it was elsewhere, so another form may be lower in them. Each value is for the lowest structure found in which the adsorbate stays whole, counted from the clean slab and the free adsorbate, and is negative for binding. A member that reacted in every start, or in effect in its lowest structure, is missing. Reactions weren't searched for and no barrier was calculated, so a member with no remark on a lower product may be only metastable too. Members can also differ in their cell, as each one's coverage shows, and unlike surfaces in their slab's thickness and in how fully they're ended."], "members": [{"member": "O", "note": "0.6 per nm²; O bonded to the surface's In at 2.15 Å, with 2 In–O bonds of the slab opened; its class is unchecked against measurements", "r²SCAN+rVV10": -2.19, "rev-vdW-DF2": -2.45, "RPBE-D3": -2.05, "HSE06-D3": -2.02, "ωB97M-V": -2.09}, {"member": "OH", "note": "0.6 per nm²; O bonded to the surface's In at 2.21 Å, hydrogen-bonded, with 2 In–O bonds of the slab opened; its class is unchecked against measurements", "r²SCAN+rVV10": -1.27, "rev-vdW-DF2": -1.31, "RPBE-D3": -1.06, "HSE06-D3": -0.99, "ωB97M-V": -0.91}, {"member": "H2O", "note": "0.6 per nm²; O bonded to the surface's In at 2.26 Å, hydrogen-bonded; its class is unchecked against measurements", "r²SCAN+rVV10": -1.15, "rev-vdW-DF2": -0.98, "RPBE-D3": -0.84, "HSE06-D3": -1.07, "ωB97M-V": -1.07}], "agreement": {"margin": 0.05, "all methods": {"on_each_member's_sign": {"agree": 3, "disagree": 0}, "on_each_pair's_order": {"agree": 2, "disagree": 1}}, "rev-vdW-DF2 against r²SCAN+rVV10": {"on_each_member's_sign": {"agree": 3, "disagree": 0}, "on_each_pair's_order": {"agree": 3, "disagree": 0}, "mean_difference": -0.0433, "mean_absolute_difference_as_percent_of_the_mean_size": 10.2, "mean_absolute_difference_in_changes_between_members_as_percent_of_their_mean_size": 41.3}, "RPBE-D3 against r²SCAN+rVV10": {"on_each_member's_sign": {"agree": 3, "disagree": 0}, "on_each_pair's_order": {"agree": 3, "disagree": 0}, "mean_difference": 0.22, "mean_absolute_difference_as_percent_of_the_mean_size": 14.3, "mean_absolute_difference_in_changes_between_members_as_percent_of_their_mean_size": 16.3}, "HSE06-D3 against r²SCAN+rVV10": {"on_each_member's_sign": {"agree": 3, "disagree": 0}, "on_each_pair's_order": {"agree": 2, "disagree": 1}, "mean_difference": 0.177, "mean_absolute_difference_as_percent_of_the_mean_size": 11.5, "mean_absolute_difference_in_changes_between_members_as_percent_of_their_mean_size": 19.2}, "ωB97M-V against r²SCAN+rVV10": {"on_each_member's_sign": {"agree": 3, "disagree": 0}, "on_each_pair's_order": {"agree": 2, "disagree": 1}, "mean_difference": 0.18, "mean_absolute_difference_as_percent_of_the_mean_size": 11.7, "mean_absolute_difference_in_changes_between_members_as_percent_of_their_mean_size": 26.9}}}]}